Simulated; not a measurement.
{"formula": "PbThF6", "space_group": "P2/c", "property": "Bader charges", "method": {"name": "r²SCAN+rVV10, with Bader's analysis of the density", "program": "our DFT code", "known_error": "In our tests on over 100 crystals, our DFT code's and VASP's mean charges of an element differed by 0.01 e in the median, and by about 0.3 e at most, in perchlorates, where our DFT code's match a calculation with all the electrons."}, "notes": ["A Bader charge is not an oxidation state: in a salt it's usually smaller, and in an alloy it also counts how the atoms share the space.", "Our own script averages the atoms' charges, and gives any maximum of the density on a bond between two like atoms of a non-metal or metalloid to those atoms.", "The values leave out spin–orbit coupling.", "The remaining notes are on the crystal's structure and ground state.", "Without spin–orbit coupling, the gap in r²SCAN+rVV10 of a halide of Tl or Pb is typically about 10% too narrow.", "With spin–orbit coupling a gap in r²SCAN+rVV10 is usually too narrow, so it needn't be nearer the real one than the gap without."], "caution": "The crystal's structure or ground state is in some doubt; see the notes after the results.", "values": {"mean_charges_e": {"Pb": 1.65, "Th": 3.04, "F": -0.78}, "mean_basin_volumes_Å3": {"Pb": 21.1, "Th": 16.7, "F": 14.4}}, "structure": {"cell": {"a": 6.878, "b": 5.253, "c": 8.007, "beta": 120.6}, "sites": [["Pb", "2e", 0, 0.0164, 0.25], ["Th", "2f", 0.5, 0.4716, 0.25], ["F", "4g", 0.181, 0.3266, 0.6968], ["F", "4g", 0.2434, 0.1588, 0.0839], ["F", "4g", 0.3872, 0.2881, 0.4668]], "relaxed_in": "r²SCAN+rVV10", "starting_structure": "a guess, made by putting other elements into another crystal's structure, and relaxing or resizing it with learned potentials"}, "ground_state": {"method": "r²SCAN+rVV10", "program": "our DFT code", "energy_above_hull_meV_per_atom": 46, "magnetic_order": "none"}, "notes_on_the_results": {"notes": ["The remaining notes are on the crystal's structure and ground state.", "The crystal lies 46 meV per atom above another structure of this formula, one from our own calculations in space group Pc."]}, "run_times": {"this_property": ["Our DFT code, r²SCAN+rVV10 single point with Bader charges (16 atoms, 160 k-points): 19 s on 16 vCPUs (Intel Xeon)."]}}